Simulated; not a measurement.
{"series": "Adsorption of the methylsilanes on Si(100)-(2×1), with one OH and one H on each dimer, and every OH on the same side of the row", "what_changes": "the number of methyl groups", "about": "These values are gathered from the members' own records, and the series may have further members that aren't given here. A pair of members is compared in the methods that have both. The methods disagree on it if two put it in opposite orders, each by more than any stated margin, and it's otherwise too close to tell if one is within that margin. Signs are counted likewise. A percentage is null where the mean size is within the margin. Agreement between methods doesn't show that they're right.", "quantities": [{"quantity": "adsorption energy, in eV", "methods_and_checks": ["Plane-wave PAW DFT, with one adsorbate in a periodic slab's cell. A learned potential proposed the poses, r²SCAN+rVV10 relaxed the best, and the other functionals took its lowest structure, which they relaxed again on metals and left as it was elsewhere, so another form may be lower in them. Each value is for the lowest structure found in which the adsorbate stays whole, counted from the clean slab and the free adsorbate, and is negative for binding. A member that reacted in every start, or in effect in its lowest structure, is missing. Reactions weren't searched for and no barrier was calculated, so a member with no remark on a lower product may be only metastable too. Members can also differ in their cell, as each one's coverage shows, and unlike surfaces in their slab's thickness and in how fully they're ended."], "members": [{"member": "SiH4", "note": "0.8 per nm²; no bond to the surface; counted from a metastable form of the clean slab; its class is unchecked against measurements", "r²SCAN+rVV10": -0.26, "rev-vdW-DF2": -0.25, "RPBE-D3": -0.22, "HSE06-D3": -0.33, "ωB97M-V": -0.32}, {"member": "SiHMe3", "note": "0.8 per nm²; no bond to the surface; counted from a metastable form of the clean slab; its class is unchecked against measurements", "r²SCAN+rVV10": -0.37, "rev-vdW-DF2": -0.35, "RPBE-D3": -0.39, "HSE06-D3": -0.44, "ωB97M-V": -0.41}, {"member": "SiMe4", "note": "0.8 per nm²; no bond to the surface; counted from a metastable form of the clean slab; its class is unchecked against measurements", "r²SCAN+rVV10": -0.39, "rev-vdW-DF2": -0.36, "RPBE-D3": -0.4, "HSE06-D3": -0.45, "ωB97M-V": -0.43}], "agreement": {"margin": 0.05, "all methods": {"on_each_member's_sign": {"agree": 3, "disagree": 0}, "on_each_pair's_order": {"agree": 2, "disagree": 0, "too_close_to_tell": 1}}, "rev-vdW-DF2 against r²SCAN+rVV10": {"on_each_member's_sign": {"agree": 3, "disagree": 0}, "on_each_pair's_order": {"agree": 2, "disagree": 0, "too_close_to_tell": 1}, "mean_difference": 0.02, "mean_absolute_difference_as_percent_of_the_mean_size": 5.9, "mean_absolute_difference_in_changes_between_members_as_percent_of_their_mean_size": 15.4}, "RPBE-D3 against r²SCAN+rVV10": {"on_each_member's_sign": {"agree": 3, "disagree": 0}, "on_each_pair's_order": {"agree": 2, "disagree": 0, "too_close_to_tell": 1}, "mean_difference": 0.00333, "mean_absolute_difference_as_percent_of_the_mean_size": 6.9, "mean_absolute_difference_in_changes_between_members_as_percent_of_their_mean_size": 46.2}, "HSE06-D3 against r²SCAN+rVV10": {"on_each_member's_sign": {"agree": 3, "disagree": 0}, "on_each_pair's_order": {"agree": 2, "disagree": 0, "too_close_to_tell": 1}, "mean_difference": -0.0667, "mean_absolute_difference_as_percent_of_the_mean_size": 19.6, "mean_absolute_difference_in_changes_between_members_as_percent_of_their_mean_size": 7.7}, "ωB97M-V against r²SCAN+rVV10": {"on_each_member's_sign": {"agree": 3, "disagree": 0}, "on_each_pair's_order": {"agree": 2, "disagree": 0, "too_close_to_tell": 1}, "mean_difference": -0.0467, "mean_absolute_difference_as_percent_of_the_mean_size": 13.7, "mean_absolute_difference_in_changes_between_members_as_percent_of_their_mean_size": 15.4}}}]}